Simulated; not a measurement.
{"formula": "RaMnSbF", "space_group": "P4/nmm", "property": "band gap", "method": {"name": "HSE06, without phonons or spin–orbit coupling, but for the values that name the coupling", "program": "dft", "known_error": "We have no test on such magnets, and in our tests on 44 magnetic insulators of 3d metals HSE06 missed the measured gap by 0.7 eV on average."}, "notes": ["That is with the moments along c, and is only an estimate, since a magnet's band edges may be other states in the two methods.", "The remaining notes are on the crystal's structure and ground state.", "Nearly all the compounds of Ra from which the hull is built are copies of like elements' compounds, so a missing competing phase is likelier than usual.", "r²SCAN+rVV10 can choose the wrong magnetic order, or give one to a crystal that really has none."], "values": {"band_gap_eV": 1.63, "gap_type": "direct", "valence_top_at": "Γ", "conduction_bottom_at": "Γ", "least_direct_gap_eV": 1.63, "band_gap_with_spin_orbit_eV": 1.51}, "structure": {"origin_choice": 2, "cell": {"a": 4.537, "c": 9.963}, "sites": [["Ra", "2c", 0.25, 0.25, 0.3489], ["Mn", "2a", 0.75, 0.25, 0], ["Sb", "2c", 0.25, 0.25, 0.841], ["F", "2b", 0.75, 0.25, 0.5]], "relaxed_in": "r²SCAN+rVV10", "starting_structure": "a guess, made by putting other elements into another crystal's structure, with its cell estimated from like compounds, by learned potentials and a fit to DFT's volumes"}, "ground_state": {"method": "r²SCAN+rVV10", "program": "dft", "energy_above_hull_meV_per_atom": 0, "band_gap_eV": 1.17, "band_gap_with_spin_orbit_eV": 1.05, "magnetic_order": "antiferromagnetic"}, "notes_on_the_results": {"notes": ["The gap with spin–orbit coupling is HSE06's, less the 0.12 eV that the coupling takes from the gap in r²SCAN+rVV10 on this structure."]}, "run_times": {"this_property": ["HSE06 single point with band energies (8 atoms, 75 k-points, bands at 4 k-points, spin-polarised): 43 s on 32 vCPUs (Intel Xeon).", "PBEsol+U single point (8 atoms, 16 k-points, spin-polarised): 16 s on 4 vCPUs (Intel Xeon).", "HSE06 single point (8 atoms, 75 k-points, spin-polarised): 60 s on 16 vCPUs (Intel Xeon).", "Together these used 40 vCPU-minutes."]}}